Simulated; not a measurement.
{"property": "energy of a planar fault in a random alloy", "host": "Ag", "host_structure": "fcc", "alloy": "Ag(1−x)Mg(x) at x = 0.083", "fault": "midpoint of the slip by 1/6[1 1 -2] on (1 1 1)", "series": ["The midpoint of the slip by 1/6[1 1 -2] on (1 1 1) in fcc Ag(1−x)Mg(x)", "The midpoint of the slip by 1/6[1 1 -2] on (1 1 1) in fcc Ag with a guest on a twelfth of the sites of Ag"], "definition": "The energy is the excess over the same cell before it slips, for each unit of area. The midpoint lies at or near the top of the slip's barrier. It's the mean over six planes, each slipped in turn, with no atoms changing places, and so with no segregation. The alloy is taken as random, in the host's structure, and needn't be stable so.", "method": "r²SCAN, with plane waves and PAW, in a leaning periodic cell of 72 atoms with no vacuum, and one fault in its 14 Å. The cell is a special quasirandom one of our own making, with as many guests in each plane, annealed so that their pairs, and the changes in those on slipping, are near a random alloy's. Its volume and atoms were relaxed. After each slip the atoms and the cell's height relaxed again, with each atomic plane's centre held sideways. The plane waves faded out smoothly about a cutoff of 420 eV, with Gaussian smearing of 0.2 eV, and energies are taken to zero width. It was relaxed on 3×3×2 k-points, and its energy is on 6×6×4. The DFT code's search for lower electronic states ran on each final structure, on the coarser mesh, and included magnetic ones. PBEsol and RPBE repeated every slip as single points on r²SCAN's structures, at 330 and 330 eV. The structures were scaled by 0.988 for PBEsol and 1.026 for RPBE, which brings the pure host to that functional's own volume. There is no spin–orbit coupling, and no vibration or temperature. r²SCAN took 3 such cells, from different seeds, and the energy is their mean. The other methods took the first alone, and add r²SCAN's change from that to the mean. The details below are the first's.", "known_errors": "The energy of slip hasn't been checked against measurements. Denser k-meshes moved three metallic alloys' energies by about 2 mJ/m² or less, which is up to a third of a small one. Six pure metals in this short cell were within 3 mJ/m² of their own records, which is 16% for Ag. Dilute cells from different seeds can be alike, and then understate the error. ", "fault_energy_mJ_per_m2": {"r2SCAN": 98.2, "PBEsol": 113, "RPBE": 80.5}, "agreement": "The methods agree on the sign. They span 32.5, or 33% of their mean size.", "by_cell_r2SCAN_mJ_per_m2": [98.1, 98.1, 98.3], "by_slip_mJ_per_m2": {"r2SCAN": [102, 80.0, 105, 103, 96.6, 101], "PBEsol": [116, 90.6, 121, 122, 112, 115], "RPBE": [83.3, 61.9, 87.6, 86.8, 80.0, 82.8]}, "standard_deviation_of_single_slips_r2SCAN_mJ_per_m2": 9.3, "at_the_fault_r2SCAN": {"on_the_coarser_mesh_mJ_per_m2": 88.0, "expansion_along_the_normal_ang": 0.05, "bonds_across_a_plane": {"Ag–Ag": {"count": 20.2, "mean_ang": 2.838}, "Ag–Mg": {"count": 3.8, "mean_ang": 2.847}, "Mg–Mg": {"count": 0.3, "mean_ang": 3.195}}}, "before_the_slip_r2SCAN": {"a_ang": 4.11, "a_over_the_host's": 1.0012, "bonds_in_the_cell": {"Ag–Ag": {"count": 362.0, "mean_ang": 2.907}, "Ag–Mg": {"count": 68.0, "mean_ang": 2.901}, "Mg–Mg": {"count": 2.0, "mean_ang": 3.021}}, "mean_bader_charges_e": {"Ag": -0.14, "Mg": 1.56}, "cell_ang": [[8.719, -5.034, 0.0], [0.0, 10.068, 0.0], [0.0, 0.0, 14.238]], "atoms_ang": ["Ag 1.456 0.865 1.182", "Ag 2.906 3.370 1.190", "Ag 4.360 0.850 1.189", "Ag 5.820 3.367 1.186", "Ag 7.279 0.871 1.192", "Mg 0.008 8.459 1.096", "Ag 1.447 5.897 1.192", "Ag 2.905 -1.669 1.188", "Ag 4.360 5.879 1.188", "Ag 5.811 -1.658 1.191", "Ag 7.263 -4.168 1.180", "Ag -0.003 3.381 1.196", "Ag 2.910 1.678 3.560", "Ag 4.360 4.193 3.556", "Ag 5.824 1.678 3.560", "Ag 7.276 4.187 3.540", "Mg 0.006 6.712 3.560", "Ag 1.446 -0.844 3.543", "Ag 2.903 6.712 3.560", "Ag 4.360 -0.837 3.563", "Ag 5.808 -3.356 3.560", "Ag 7.276 -0.831 3.579", "Ag -0.003 1.678 3.560", "Ag 1.446 4.200 3.576", "Ag -0.003 -0.025 5.923", "Ag 1.456 2.491 5.937", "Ag 2.906 -0.014 5.929", "Ag 4.360 2.506 5.930", "Ag 5.820 -0.011 5.933", "Ag 7.279 2.485 5.927", "Mg 0.008 4.964 6.023", "Ag 1.447 7.527 5.927", "Ag 2.905 5.025 5.931", "Ag 4.360 -2.523 5.931", "Ag 5.811 5.014 5.928", "Ag 7.263 -2.544 5.939", "Ag 1.451 0.826 8.301", "Mg 2.898 3.358 8.296", "Ag 4.347 0.835 8.302", "Ag 5.804 3.346 8.303", "Ag 7.257 0.834 8.322", "Ag -0.003 8.372 8.299", "Ag 1.460 5.872 8.320", "Ag 2.910 -1.685 8.301", "Ag 4.367 5.868 8.303", "Ag 5.816 -1.683 8.305", "Ag 7.269 -4.211 8.303", "Ag 0.002 3.341 8.330", "Ag 2.898 1.678 10.679", "Ag 4.356 4.197 10.677", "Ag 5.797 1.678 10.679", "Ag 7.264 4.189 10.665", "Mg -0.007 6.712 10.679", "Ag 1.452 -0.848 10.665", "Ag 2.914 6.712 10.679", "Ag 4.356 -0.841 10.680", "Ag 5.824 -3.356 10.679", "Ag 7.264 -0.833 10.692", "Ag 0.005 1.678 10.679", "Ag 1.452 4.204 10.692", "Ag 0.002 0.015 13.027", "Ag 1.451 2.530 13.056", "Mg 2.898 -0.002 13.061", "Ag 4.347 2.521 13.055", "Ag 5.804 0.010 13.054", "Ag 7.257 2.522 13.035", "Ag -0.003 5.052 13.058", "Ag 1.460 7.552 13.037", "Ag 2.910 5.041 13.056", "Ag 4.367 -2.512 13.055", "Ag 5.816 5.038 13.052", "Ag 7.269 -2.501 13.054"]}, "run_times": ["r²SCAN relaxation of the perfect crystal, in the DFT code (1 atoms): 11 s on 8 vCPUs (AMD EPYC).", "r²SCAN relaxation and single point of the perfect alloy, in the DFT code, 3 runs (72 atoms): 1,112 to 1,506 s each on 16 vCPUs (AMD EPYC 9755, Intel Xeon).", "r²SCAN relaxation and single point of the alloy, slipped on one plane, in the DFT code, 18 runs (72 atoms): 477 to 2,219 s each on 16 vCPUs (AMD EPYC, Intel Xeon).", "PBEsol search for the perfect crystal's volume, in the DFT code (1 atoms): 5 s on 8 vCPUs (AMD EPYC).", "PBEsol single points on r²SCAN's structures, in the DFT code, 7 runs (72 atoms): 134 to 669 s each on 16 vCPUs (AMD EPYC, AMD EPYC 9755, Intel Xeon).", "RPBE search for the perfect crystal's volume, in the DFT code (1 atoms): 6 s on 8 vCPUs (AMD EPYC).", "RPBE single points on r²SCAN's structures, in the DFT code, 7 runs (72 atoms): 215 to 711 s each on 16 vCPUs (AMD EPYC, AMD EPYC 9755, Intel Xeon)."]}